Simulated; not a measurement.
{"formula": "Gd6MoO12", "space_group": "R-3", "property": "magnetic ground state among collinear orders", "method": {"name": "r²SCAN", "program": "dft", "known_error": "On compounds whose moments are Gd's in our tests, it told rightly whether a magnet has a net moment or is an antiferromagnet in 74 of 88, and gave a net moment to 14 of the 68 antiferromagnets."}, "notes": ["The moments are spins alone, and a site's is that within a sphere whose radius is about 0.4 of its atom's shortest bond.", "The gap in r²SCAN is typically 20 to 30% too narrow, by our tests."], "caution": "Some of these results are doubtful; see the notes after them.", "values": {"magnetic_order": "antiferromagnetic", "kind_of_order_is_decided_in_this_method": true, "net_moment_μB_per_formula_unit": 0.0, "site_moments_μB": {"Gd": [6.83, -6.83]}, "list_of_orders": [{"order": "the ground state's order (spins opposed in all of the Gd–Gd pairs at 3.61 Å, 3/5 at 3.64 Å and none at 4.06 Å)", "energy_meV_per_magnetic_atom": -4.6}, {"order": "spins opposed in none of the Gd–Gd pairs at 3.61 Å, all at 3.64 Å and none at 4.06 Å", "energy_meV_per_magnetic_atom": -4.0}, {"order": "spins opposed in 2/3 of the Gd–Gd pairs at 3.61 Å, 3/5 at 3.64 Å and 2/3 at 4.06 Å", "energy_meV_per_magnetic_atom": -3.8}, {"order": "spins opposed in 2/3 of the Gd–Gd pairs at 3.61 Å, 53% at 3.64 Å and 1/3 at 4.06 Å", "energy_meV_per_magnetic_atom": -3.7}, {"order": "parallel spins", "energy_meV_per_magnetic_atom": 0}]}, "structure": {"cell": {"a": 9.885, "c": 9.473}, "sites": [["Gd", "18f", 0.0444, 0.2562, 0.6448], ["Mo", "3a", 0, 0, 0], ["O", "18f", 0.0342, 0.2243, 0.4014], ["O", "18f", 0.0391, 0.1812, 0.8895]], "relaxed_in": "r²SCAN", "starting_structure": "a guess, made by putting other elements into another crystal's structure, and relaxing or resizing it with learned potentials"}, "ground_state": {"method": "r²SCAN", "program": "dft", "energy_above_hull_meV_per_atom": 0}, "notes_on_the_results": {"notes": ["By their coarse meshes of k-points, the list's energies can be several meV off.", "Spins are opposed in all of the Gd–Gd pairs at 3.61 Å and in 3/5 at 3.64 Å.", "This is the lowest state found from 13 collinear starts. The list's distances and energies, per Gd, are from rougher runs with fewer k-points, on the structure relaxed from parallel spins. With the full k-points, and relaxed only where that promised a gain, this state lies 4.6 meV per Gd below parallel spins. The list leaves out further states, from −3.6 up."]}}